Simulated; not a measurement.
{"material": "Imm2 Cu₂SnTe₃(121) on P-3m1 La₂O₃(01-11)", "family": "metals on semiconductors and insulators", "design": {"substrate": "La2O3", "film": "Cu2SnTe3", "fit": 1}, "method": "One abrupt interface between two stoichiometric slabs in vacuum, at 0 K, with the film strained to the substrate. Indices are on the axes of each space group's standard setting. Each crystal was relaxed beforehand in r²SCAN+rVV10 in VASP. The learned potential PET-MAD ranked its faces and endings, and with D3 chose the arrangement, and but for magnetic metals and some other magnets set the film's thinning and inner displacements and each slab's far face, which DFT holds as they are. r²SCAN+rVV10 in our DFT code (PAW, 480 eV, dipole correction) relaxed up to 6 Å on each side of the interface, and the same atoms of each slab alone, for up to three pairs of endings. The values are those of the pair with the highest work of separation less the cost of its two cuts, which is the potential's less what the bare slabs gain in DFT. Band edges are those of the unstrained bulk crystals in HSE06, plus any spin–orbit shift from r²SCAN in VASP, lined up by the atoms' potentials in each slab's middle, and followed to the interface along any field there.", "check_against_measurements": {"summary": "The barriers were compared with published measurements on 249 pairs, whatever face was measured and with a pair's two barriers related by its measured gap, and were 0.45 eV off for electrons and 0.53 for holes (root mean square), with the largest misses on wide gaps. Their differences between two substrates under one metal beat predicting none, though for electrons only narrowly without the gaps of over 5 eV, but those between two metals on one substrate didn't: they were 0.44 eV off against 0.38, though 70% of those measured at 0.2 eV or more had the right sign. The works were compared with those of 62 pairs, mostly from liquid drops on ceramics or glass and then raised by 28% (the median by which the solid metals' calculated surface energies exceed their liquids' measured surface tensions), and were 0.76 J/m² too high on average, most of all on nitrides, SiC and diamond, and their differences were worse than predicting none (1.04 against 0.54 J/m²). The dipole is unchecked. Where two metals' barriers were calculated to differ by 0.65 eV or more, the measured difference was typically a third of that, so a ranking of metals is the calculation's, and may not hold in real contacts. The 25 electron barriers that were calculated at 0.6 eV or less, with 1.5 eV or more for holes, were 0.5 eV too low on average. About a fifth of the library was added after this comparison: most of its magnets, ordered alloys and semimetals, every crystal of over 24 atoms, and those with Pr, Nd or a noble gas. Eleven electron barriers with those metals, seven of them Cr's, were then 0.77 eV off, or 0.43 without Cr on BN, which was 2.2 eV too low. Three more were stopped unfinished.", "properties": {"electron barrier": {"bar": "missed, with an error in a change of substrate of 0.63 eV, against a bar of 0.40 and 1.31 for predicting no change", "least_change_taken_as_resolved": "0.65 eV"}, "hole barrier": {"bar": "missed, with an error in a change of substrate of 0.80 eV, against a bar of 0.40 and 1.71 for predicting no change", "least_change_taken_as_resolved": "0.8 eV"}}, "failed": {"a barrier's change between two metals on one substrate": "an error of 0.44 eV, against a bar of 0.40 and 0.38 for predicting no change", "work of separation": "an error in a change of 1.04 J/m², against a bar of 0.45 and 0.54 for predicting no change"}}, "known_limit": "Against measurements of liquid metals on crystals with a gap, this method's works of separation did worse than predicting no change. They are those of ideal, clean faces, and can be many times the measured ones, above all on diamond, SiC and nitrides.", "warnings": ["Nothing tests how far the two crystals would react in time, or whether this interface could be grown. Other faces, endings or oxygen contents can give very different values."], "caution": "Some of these results are doubtful; see the notes after them.", "substrate": {"formula": "La2O3", "space_group": "P-3m1", "lattice_lengths_A": [3.924, 3.924, 6.077], "face": "(01-11)", "cells_in_the_ending": 1, "outer_planes_before_relaxing": "O, LaO at 0.8 Å, La at 1.2 Å, O at 1.9 Å", "on_the_relaxed_bare_face": "each element's outermost atom lies at a depth of 0.0 Å for O and 0.6 Å for La", "hse06_gap_eV": 5.27, "r2scan_rvv10_gap_without_spin_orbit_coupling_eV": 4.18, "spin_orbit_coupling_included": true, "bare_ionisation_energy_eV": 5.93, "bare_electron_affinity_eV": 0.65}, "film": {"formula": "Cu2SnTe3", "space_group": "Imm2", "lattice_lengths_A": [4.349, 12.919, 6.039], "face": "(121)", "cells_in_the_ending": 1, "outer_planes_before_relaxing": "Te, Sn at 0.3 Å, Te at 0.9 Å, Cu at 1.3 Å", "on_the_relaxed_bare_face": "each element's outermost atom lies at a depth of 0.0 Å for Sn, 0.1 Å for Te and 1.9 Å for Cu", "note": "The lattice lengths are the unstrained crystal's, and the bare levels the strained film's.", "bare_work_function_eV": 4.82}, "fit": "2 cells of Cu₂SnTe₃(121) on 4 of La₂O₃(01-11), with [10-1] along [1-213], in 109.3 Å² and 188 atoms; the film is strained by +3.5% and −3.6% in the plane and +0.3% along its normal", "values": {"electron_barrier_eV": 3.23, "hole_barrier_eV": 2.05, "work_of_separation_J_per_m2": 0.64, "shortest_distance_across_A": 2.0, "interface_dipole_eV": 0.93}, "standard_errors": {}, "definitions": {"electron_barrier_eV": "The substrate's conduction edge less the Fermi level.", "hole_barrier_eV": "The Fermi level less the substrate's valence edge.", "work_of_separation_J_per_m2": "The energy to part the interface into two relaxed slabs, with the film still strained.", "shortest_distance_across_A": "The shortest distance between an atom of the substrate and one of the film.", "interface_dipole_eV": "How far joining raises the film's levels against the substrate's, from where a common vacuum level puts them."}, "search": ["the learned potential PET-MAD, with D3's dispersion, relaxed 32 placings, and has a work of separation of 0.71 J/m² for this one", "La₂O₃ ends, before relaxing and in one cell of its face, in O, LaO at 0.8 Å, La at 1.2 Å, O at 1.9 Å", "Cu₂SnTe₃ ends, before relaxing and in one cell of its face, in Te, Sn at 0.3 Å, Te at 0.9 Å, Cu at 1.3 Å"], "other_endings": [], "bonding": "shortest distance across 2.00 Å (Sn–O, the film's atom first); contacts within 1.17 times their covalent radii and 0.7 Å of both atoms' shortest: Sn–O 0.9 per nm² at 2.00 Å, Te–La 2.7 per nm² at 3.31–3.72 Å, Sn–La 1.8 per nm² at 3.59–3.68 Å", "structure": {"cell_A": [[-1.962, 6.963, 0.0], [-13.734, -6.963, 0.0], [0.0, 0.0, 48.0]], "symbols": "O La O La O O La O La O O La O La O O La O La O O La O La O O La O La O O La O La O O La O La O O La O La O O La O La O O La O La O O La O La O O La O La O O La O La O O La O La O O La O La O O La O La O O La O La O O La O La O O La O La O O La O La O O La O La O O La O La O O La O La O O La O La O O La O La O O La O La O O La O La O Cu Te Cu Te Sn Te Cu Te Cu Te Sn Te Cu Te Cu Te Sn Te Cu Te Cu Te Sn Te Cu Te Cu Te Sn Te Cu Te Cu Te Sn Te Cu Te Cu Te Sn Te Cu Te Cu Te Sn Te", "substrate_atoms": 140, "positions_from_the_learned_potential_A": [[-7.85, -1.0, 7.44], [-5.89, -2.13, 8.02], [-9.81, 2.83, 8.45], [-7.85, 1.05, 8.58], [-9.81, -0.06, 9.23], [-5.89, -2.62, 10.3], [-7.85, -3.78, 10.92], [-7.85, 1.31, 11.13], [-5.89, -0.53, 11.51], [-7.85, -1.65, 12.15], [-9.81, 2.65, 13.25], [-7.85, 1.53, 13.91], [-5.89, -0.33, 14.17], [-7.85, -2.18, 14.44], [-7.85, 3.65, 15.1], [-7.85, 0.99, 16.21], [-5.89, -0.13, 16.88], [-7.85, -1.99, 17.14], [-7.85, 3.12, 17.4], [-9.81, 1.99, 18.07], [-5.89, -0.66, 19.18], [-7.85, -1.79, 19.85], [-7.85, 3.32, 20.11], [-9.81, 1.46, 20.37], [-7.85, 0.34, 21.04], [-7.85, -2.33, 22.11], [-7.85, 3.51, 22.78], [-9.8, 1.7, 23.16], [-7.85, -0.18, 23.33], [-5.88, -1.34, 23.92], [-7.89, 3.1, 25.11], [-9.81, 1.93, 25.74], [-11.58, 0.28, 25.78], [-5.74, -1.76, 26.2], [-7.87, -2.85, 27.24], [-3.93, -1.0, 7.44], [-3.93, 4.84, 8.02], [-5.88, 2.83, 8.45], [-3.93, 1.05, 8.58], [-5.89, -0.06, 9.23], [-3.92, 4.35, 10.3], [-5.89, 3.18, 10.92], [-3.93, 1.31, 11.13], [-1.96, -0.53, 11.51], [-3.92, -1.65, 12.15], [-5.89, 2.65, 13.25], [-3.92, 1.53, 13.91], [-1.96, -0.33, 14.17], [-5.89, 4.78, 14.44], [-3.92, 3.65, 15.1], [-3.92, 0.99, 16.21], [-1.96, -0.13, 16.88], [-3.92, -1.99, 17.14], [-3.92, 3.12, 17.4], [-5.89, 1.99, 18.07], [-1.96, -0.66, 19.18], [-3.92, -1.79, 19.85], [-3.92, 3.32, 20.11], [-5.89, 1.46, 20.37], [-3.92, 0.34, 21.04], [-5.87, 4.64, 22.12], [-3.93, 3.5, 22.81], [-5.94, 1.71, 23.14], [-3.9, -0.18, 23.35], [-3.92, 5.58, 24.02], [-3.96, 2.95, 25.08], [-5.93, 1.92, 25.78], [-7.95, 0.2, 25.75], [-3.96, 5.11, 26.3], [-5.89, 3.97, 26.83], [-1.96, 5.97, 7.44], [-13.74, -2.13, 8.02], [-1.96, 2.83, 8.45], [-13.74, -5.92, 8.58], [-1.96, -0.06, 9.23], [-13.73, -2.62, 10.3], [-1.96, 3.18, 10.92], [-13.74, -5.66, 11.13], [-13.73, -0.53, 11.51], [-1.96, 5.31, 12.15], [-1.96, 2.65, 13.25], [-13.73, -5.44, 13.91], [-13.73, -0.33, 14.17], [-1.96, 4.78, 14.44], [-13.73, -3.31, 15.1], [-13.73, -5.97, 16.21], [-13.73, -0.13, 16.88], [-1.96, 4.98, 17.14], [-13.73, -3.84, 17.4], [-1.96, 1.99, 18.07], [-13.73, -0.66, 19.18], [-1.96, 5.17, 19.85], [-13.73, -3.65, 20.11], [-1.96, 1.46, 20.37], [-13.73, -6.63, 21.04], [-1.96, 4.63, 22.14], [-13.74, -3.46, 22.81], [-1.97, 1.67, 23.13], [-1.95, 6.75, 23.39], [-13.72, -1.38, 24.01], [-13.76, -3.96, 25.1], [-1.96, 1.91, 25.76], [-4.03, 0.04, 25.76], [-13.84, -1.85, 26.33], [-2.05, 3.96, 26.8], [-11.77, -1.0, 7.44], [-9.82, -2.13, 8.02], [-11.77, -4.13, 8.45], [-11.77, 1.05, 8.58], [-13.73, -0.06, 9.23], [-9.81, -2.62, 10.3], [-11.77, -3.78, 10.92], [-11.77, 1.31, 11.13], [-9.81, -0.53, 11.51], [-11.77, -1.65, 12.15], [-11.77, -4.31, 13.25], [-11.77, 1.53, 13.91], [-9.81, -0.33, 14.17], [-11.77, -2.18, 14.44], [-9.81, -3.31, 15.1], [-11.77, 0.99, 16.21], [-9.81, -0.13, 16.88], [-11.77, -1.99, 17.14], [-9.81, -3.84, 17.4], [-11.77, -4.97, 18.07], [-9.81, -0.66, 19.18], [-11.77, -1.79, 19.85], [-9.81, -3.65, 20.11], [-11.77, -5.5, 20.37], [-11.77, 0.34, 21.04], [-11.78, -2.34, 22.11], [-9.81, -3.44, 22.8], [-11.72, -5.25, 23.18], [-11.79, -0.2, 23.36], [-9.82, -1.34, 23.93], [-9.69, -3.81, 25.13], [-11.74, -4.94, 25.75], [-13.64, -6.87, 25.76], [-9.85, -1.67, 26.23], [-11.75, -2.75, 26.6], [-13.07, -5.22, 39.54], [-11.36, -3.84, 40.56], [-12.08, -1.98, 38.96], [-10.43, -0.11, 39.37], [-9.63, -4.73, 38.59], [-0.87, 0.76, 37.94], [-8.91, -0.52, 37.38], [-13.93, -2.18, 37.26], [-14.78, 0.01, 36.27], [-10.9, -5.25, 36.02], [-11.99, -2.73, 35.34], [-9.91, -0.84, 35.04], [-11.08, 1.24, 34.21], [-2.39, 6.59, 34.13], [-8.55, -1.76, 33.08], [-13.22, -3.43, 32.86], [-14.26, -0.89, 32.13], [-12.21, 1.03, 31.93], [-11.57, -3.98, 30.96], [-9.8, -2.07, 30.82], [-10.17, 0.39, 30.59], [-1.65, 5.29, 29.68], [-1.3, 0.62, 28.94], [-12.94, -4.5, 28.88], [-6.2, -1.74, 39.54], [-4.49, -0.36, 40.56], [-5.21, 1.51, 38.96], [-3.56, 3.37, 39.37], [-2.76, -1.25, 38.59], [-7.74, -2.72, 37.94], [-2.05, 2.96, 37.38], [-7.06, 1.31, 37.26], [-7.91, 3.49, 36.27], [-4.03, -1.77, 36.02], [-5.12, 0.75, 35.34], [-3.04, 2.64, 35.04], [-4.22, 4.73, 34.21], [-9.31, 3.16, 34.07], [-1.37, 1.84, 33.31], [-6.51, -0.05, 32.99], [-7.34, 2.52, 32.23], [-5.33, 4.46, 31.94], [-4.58, -0.38, 31.37], [-2.75, 1.35, 31.23], [-3.31, 3.71, 30.67], [-8.36, 1.87, 29.63], [-7.57, -2.58, 29.22], [-5.8, -0.44, 29.17]], "relaxed_positions_A": [[-7.85, -1.0, 7.44], [-5.89, -2.13, 8.02], [-9.81, 2.83, 8.45], [-7.85, 1.05, 8.58], [-9.81, -0.06, 9.23], [-5.89, -2.62, 10.3], [-7.85, -3.78, 10.92], [-7.85, 1.31, 11.13], [-5.89, -0.53, 11.51], [-7.85, -1.65, 12.15], [-9.81, 2.65, 13.25], [-7.85, 1.53, 13.91], [-5.89, -0.33, 14.17], [-7.85, -2.18, 14.44], [-7.85, 3.65, 15.1], [-7.85, 0.99, 16.21], [-5.89, -0.13, 16.88], [-7.85, -1.99, 17.14], [-7.85, 3.12, 17.4], [-9.81, 1.99, 18.07], [-5.89, -0.66, 19.18], [-7.85, -1.79, 19.85], [-7.85, 3.32, 20.11], [-9.81, 1.46, 20.37], [-7.85, 0.34, 21.04], [-7.85, -2.38, 22.12], [-7.85, 3.48, 22.82], [-9.82, 1.64, 23.21], [-7.86, -0.23, 23.35], [-5.89, -1.38, 23.96], [-7.92, 3.04, 25.16], [-9.82, 1.84, 25.78], [-11.61, 0.16, 25.83], [-5.76, -1.81, 26.24], [-7.9, -2.93, 27.35], [-3.93, -1.0, 7.44], [-3.93, 4.84, 8.02], [-5.88, 2.83, 8.45], [-3.93, 1.05, 8.58], [-5.89, -0.06, 9.23], [-3.92, 4.35, 10.3], [-5.89, 3.18, 10.92], [-3.93, 1.31, 11.13], [-1.96, -0.53, 11.51], [-3.92, -1.65, 12.15], [-5.89, 2.65, 13.25], [-3.92, 1.53, 13.91], [-1.96, -0.33, 14.17], [-5.89, 4.78, 14.44], [-3.92, 3.65, 15.1], [-3.92, 0.99, 16.21], [-1.96, -0.13, 16.88], [-3.92, -1.99, 17.14], [-3.92, 3.12, 17.4], [-5.89, 1.99, 18.07], [-1.96, -0.66, 19.18], [-3.92, -1.79, 19.85], [-3.92, 3.32, 20.11], [-5.89, 1.46, 20.37], [-3.92, 0.34, 21.04], [-5.88, 4.59, 22.13], [-3.93, 3.48, 22.83], [-5.94, 1.66, 23.21], [-3.91, -0.23, 23.36], [-3.93, 5.56, 24.04], [-3.94, 2.92, 25.11], [-5.93, 1.87, 25.78], [-7.95, 0.11, 25.8], [-3.96, 5.04, 26.31], [-5.89, 3.92, 26.86], [-1.96, 5.97, 7.44], [-13.74, -2.13, 8.02], [-1.96, 2.83, 8.45], [-13.74, -5.92, 8.58], [-1.96, -0.06, 9.23], [-13.73, -2.62, 10.3], [-1.96, 3.18, 10.92], [-13.74, -5.66, 11.13], [-13.73, -0.53, 11.51], [-1.96, 5.31, 12.15], [-1.96, 2.65, 13.25], [-13.73, -5.44, 13.91], [-13.73, -0.33, 14.17], [-1.96, 4.78, 14.44], [-13.73, -3.31, 15.1], [-13.73, -5.97, 16.21], [-13.73, -0.13, 16.88], [-1.96, 4.98, 17.14], [-13.73, -3.84, 17.4], [-1.96, 1.99, 18.07], [-13.73, -0.66, 19.18], [-1.96, 5.17, 19.85], [-13.73, -3.65, 20.11], [-1.96, 1.46, 20.37], [-13.73, -6.63, 21.04], [-1.96, 4.59, 22.14], [-13.74, -3.48, 22.83], [-1.96, 1.63, 23.18], [-1.96, 6.73, 23.39], [-13.73, -1.4, 24.03], [-13.77, -3.99, 25.13], [-1.96, 1.86, 25.78], [-4.03, -0.02, 25.82], [-13.81, -1.87, 26.33], [-2.01, 3.91, 26.93], [-11.77, -1.0, 7.44], [-9.82, -2.13, 8.02], [-11.77, -4.13, 8.45], [-11.77, 1.05, 8.58], [-13.73, -0.06, 9.23], [-9.81, -2.62, 10.3], [-11.77, -3.78, 10.92], [-11.77, 1.31, 11.13], [-9.81, -0.53, 11.51], [-11.77, -1.65, 12.15], [-11.77, -4.31, 13.25], [-11.77, 1.53, 13.91], [-9.81, -0.33, 14.17], [-11.77, -2.18, 14.44], [-9.81, -3.31, 15.1], [-11.77, 0.99, 16.21], [-9.81, -0.13, 16.88], [-11.77, -1.99, 17.14], [-9.81, -3.84, 17.4], [-11.77, -4.97, 18.07], [-9.81, -0.66, 19.18], [-11.77, -1.79, 19.85], [-9.81, -3.65, 20.11], [-11.77, -5.5, 20.37], [-11.77, 0.34, 21.04], [-11.78, -2.38, 22.13], [-9.81, -3.48, 22.83], [-11.74, -5.29, 23.22], [-11.78, -0.24, 23.36], [-9.82, -1.39, 23.98], [-9.71, -3.89, 25.17], [-11.75, -5.02, 25.77], [-13.66, -6.9, 25.82], [-9.87, -1.76, 26.26], [-11.77, -2.86, 26.73], [-13.07, -5.27, 39.64], [-11.35, -3.9, 40.66], [-12.07, -2.03, 39.06], [-10.42, -0.17, 39.47], [-9.62, -4.79, 38.68], [-0.87, 0.7, 38.04], [-8.91, -0.58, 37.48], [-13.92, -2.23, 37.35], [-14.77, -0.05, 36.36], [-10.89, -5.3, 36.12], [-11.99, -2.79, 35.44], [-9.91, -0.9, 35.14], [-11.08, 1.19, 34.3], [-2.38, 6.49, 34.23], [-8.49, -1.84, 33.22], [-13.24, -3.54, 33.0], [-14.3, -1.02, 32.18], [-12.21, 0.91, 32.05], [-11.55, -4.04, 31.15], [-9.77, -2.17, 30.98], [-10.2, 0.28, 30.72], [-1.58, 5.02, 29.73], [-1.14, 0.45, 28.99], [-12.62, -4.89, 29.05], [-6.2, -1.79, 39.64], [-4.48, -0.41, 40.66], [-5.21, 1.45, 39.06], [-3.55, 3.31, 39.47], [-2.76, -1.31, 38.68], [-7.73, -2.78, 38.04], [-2.04, 2.9, 37.48], [-7.06, 1.25, 37.35], [-7.9, 3.43, 36.36], [-4.03, -1.82, 36.12], [-5.12, 0.69, 35.44], [-3.04, 2.58, 35.14], [-4.21, 4.67, 34.3], [-9.28, 3.05, 34.18], [-1.39, 1.73, 33.41], [-6.43, -0.19, 33.09], [-7.32, 2.38, 32.31], [-5.3, 4.32, 32.03], [-4.54, -0.5, 31.41], [-2.65, 1.18, 31.29], [-3.27, 3.54, 30.81], [-8.41, 1.72, 29.73], [-7.58, -2.7, 29.32], [-5.87, -0.54, 29.29]], "largest_force_eV_per_A": 0.032}, "notes_on_the_results": {"warnings": ["Cu₂SnTe₃ has few states at its Fermi level, which its faces, strain or doping can therefore move, and it's calculated without spin–orbit coupling."]}, "run_times": ["structure search with the learned potential PET-MAD and D3 (188 atoms): 267 s on 16 vCPUs (Intel Xeon).", "r²SCAN+rVV10 potentials and edges of a bulk crystal in our DFT code (5 atoms): 6 s on 16 vCPUs (AMD EPYC).", "HSE06 band edges of a bulk crystal in our DFT code (5 atoms): 7 s on 16 vCPUs (AMD EPYC).", "r²SCAN+rVV10 relaxation of a slab in our DFT code, 3 runs (48 to 188 atoms): 99 to 1,698 s each on 16 vCPUs (Intel Xeon).", "r²SCAN+rVV10 single point of a slab in our DFT code, 2 runs (140 to 188 atoms): 209 to 794 s each on 60 vCPUs (Intel Xeon).", "r²SCAN+rVV10 single point of a slab in our DFT code (48 atoms): 135 s on 16 vCPUs (Intel Xeon)."]}